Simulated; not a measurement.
{"reaction": "BCl3 + (CH3)3CNH2 → BCl2NHC(CH3)3 + HCl", "what": "Protolysis in the gas: the (CH3)3CNH of (CH3)3CNH2 takes the place of Cl on B, and that leaves with its H.", "about": "One reaction of two uncharged molecules in the gas. The first is a precursor for atomic layer or chemical vapour deposition, a fragment of one or the product of its earlier exchanges, and the other a co-reactant, etchant, by-product or radical that it may meet. Such reactions run where doses overlap, and are only analogues of those on a surface. The reaction was listed by rule, so the same pair may react faster in another way, and its molecules may never have been made. Each is taken as a monomer, though some, such as BH3 and many of Al's, dimerise. Formulas show which atoms are joined, and no multiple bonds.", "method": {"program": "PySCF 2.15.1, in Gaussian basis sets with density fitting. Elements beyond Kr have scalar-relativistic core potentials, and lighter ones no relativity.", "search": "The learned potential OrbMol-v2 searched each molecule's shapes, conformers and spins. It sought the path from random guesses with the bonds half made, and by drawing the free molecules together, and followed each saddle down on both sides. Isomers of one complex are taken to interconvert freely.", "structures": "The lowest few forms of each molecule and the lowest path's saddles were relaxed in ωB97X-D3(BJ), in def2-TZVP with def2-SVP on C and H. So were that path's intermediates, and the reactants' complex and the deepest one where the potential binds them by over 34 kJ/mol, in one whole spin. That functional also gave the harmonic vibrations (by finite differences), the dipoles, the Mayer bond orders and the Hirshfeld charges, whose free atoms are spherical, spin-restricted Hartree–Fock ones.", "energies": "Single points on those structures in def2-TZVPD, with no counterpoise correction. ωB97M-V is the main method, and each molecule has the spin that is lowest in it. Open shells are unrestricted, and so is a singlet saddle, pair's complex or molecule with a partly filled d shell, where ωB97X-D3(BJ) finds that lower. Those states were tested for stability only in that functional, from which the others start. The d⁰ molecules of Cr, Ru and Os were tested too, unless a doubt says otherwise, but are taken as open shells only where all four functionals prefer that by 8 kJ/mol or more, since exact exchange favours it. Other singlet molecules are restricted and untested. r²SCAN has no exact exchange, and usually puts barriers too low. Spin–orbit coupling is left out, but for the levels of free O, OH and halogen atoms, which are from separate first-order PBE0 runs in our DFT code.", "CCSD(T)": "On restricted Hartree–Fock orbitals with a frozen core, in def2-TZVPP, plus MP2's change on going to def2-QZVPP. It isn't extrapolated to a complete basis. Transition metals' outer s and p shells, and the d shells of Ga to Br and In to I, are correlated in these valence bases with no counterpoise correction, which overbinds their saddles and complexes (by up to 26 kJ/mol, or 39%, in a few tests in MP2).", "thermal_terms": "Ideal gases at 1 bar, of rigid rotors with unscaled harmonic vibrations, each in one conformer. The entropy of modes under about 100 cm⁻¹ is damped by Grimme's formula. All the methods share these terms.", "rates": "Transition-state theory from the free reactants over each saddle, with Eckart's tunnelling. That is in series with their meeting, as hard spheres 5 Å across, and with the products' parting, by detailed balance with such a meeting (or for a single product, with its falling apart at kT/h). They're forward rates, in the limit of high pressure, with any complex in a steady state. An error of 10 kJ/mol changes one eightfold at 300 °C. The shared entropies' error can be tenfold too, and isn't in the spread."}, "known_errors": ["Against measurements on small molecules, ωB97M-V missed three of our five marks. Its reaction enthalpies are off by 7 kJ/mol on average (8%) in 27 cases with no transition metal, which passed, and by 20 (24%) in 14 with one, which missed. Its 16 rates of abstraction are off threefold on average, which passed. Its 12 other rates are off twentyfold, and their changes between like cases by 106%, which missed. The worst are its only two of transition metals: Ti(NMe2)4 with NH3 is ten million times too slow, for no known reason, and Fe(CO)4 with H2, which changes spin, 20,000 times too fast. Its 20 activation energies are off by 7 kJ/mol (42%), which missed. In that order CCSD(T), which lacks that Ti case, is off by 6%, 16%, elevenfold, eightfold and 21%. Four more cases have no calculated rate. Nearly all the rates are of silanes and germanes, and none is of Mo, W, Ru, Rh or Ir, nor of an exchange between centres, a silylation, an addition to an oxo or a transfer of O.", "In 47 random cases with a rate, most of them small, a separate search from other random starts gave one over ten times higher in 1 (2%), by 300,000 times, and over ten times lower in 2.", "DFT refines only the potential's lowest saddle for a stage, unless that fails. "], "molecules": {"BCl3": {"spin": "singlet", "reacting_bonds": ["B–Cl 1.74 Å, order 1.33"], "charges_e": ["B +0.16"], "dipole_D": 0.0, "symmetry_number": 6}, "(CH3)3CNH2": {"spin": "singlet", "reacting_bonds": ["H–N 1.02 Å, order 0.99"], "dipole_D": 1.29, "symmetry_number": 1}, "BCl2NHC(CH3)3": {"spin": "singlet", "reacting_bonds": ["B–N 1.39 Å, order 1.47"], "charges_e": ["B +0.16"], "dipole_D": 3.35, "symmetry_number": 1}, "HCl": {"spin": "singlet", "reacting_bonds": ["H–Cl 1.28 Å, order 0.99"], "dipole_D": 1.26, "symmetry_number": 1}}, "reaction_enthalpy_at_298_K_kJ_mol": {"ωB97M-V": -57.7, "PW6B95-D3(BJ)": -56.2, "PBE0-D3(BJ)": -54.9, "r²SCAN-D4": -51.5, "CCSD(T)": -58.1, "range": "6.6 kJ/mol, 12% of their mean size", "signs": "agree"}, "of_which_zero_point_kJ_mol": -7.5, "reaction_entropy_at_298_K_J_mol_K": -23.0, "ωB97M-V_reaction_free_energy_at_1_bar_kJ_mol": {"100 °C": -48.7, "200 °C": -45.9, "300 °C": -43.1, "400 °C": -40.4}, "paths": [{"whole_spin": "singlet", "tries": 264, "path": "The lowest found. A lower one may exist.", "stages": [{"saddle_between": "the reactants' complex and the products' complex, by descents in DFT", "imaginary_mode_cm-1": "578i", "enthalpy_over_the_free_reactants_at_298_K_kJ_mol": {"ωB97M-V": 1.5, "PW6B95-D3(BJ)": 6.0, "PBE0-D3(BJ)": -7.6, "r²SCAN-D4": -7.2, "CCSD(T)": 5.9, "range": "13.6 kJ/mol, of values near zero", "signs": "differ"}, "of_which_zero_point_kJ_mol": -2.7, "entropy_at_298_K_J_mol_K": -166.7, "parting": ["B–Cl 2.75 Å, order 0.29", "H–N 1.17 Å, order 0.54"], "forming": ["B–N 1.51 Å, order 1.03", "H–Cl 1.69 Å, order 0.47"], "charge_on_the_first_reactants_atoms_e": -0.32, "structure_Å": "Cl 0.00 0.00 0.00; B 0.35 1.23 1.17; Cl -0.84 2.45 1.54; Cl 2.32 2.70 -0.06; C 1.31 -1.06 3.16; H 1.86 -1.93 3.53; H 0.77 -0.61 4.01; H 0.57 -1.41 2.42; C 2.29 -0.06 2.54; C 3.29 0.44 3.58; H 3.97 1.18 3.15; H 3.89 -0.41 3.95; H 2.78 0.89 4.45; C 3.04 -0.65 1.34; H 3.70 -1.45 1.70; H 3.64 0.12 0.84; H 2.35 -1.08 0.60; N 1.53 1.18 2.11; H 2.16 1.85 1.39; H 1.31 1.74 2.92"}], "lowest_complexes_found": [{"what": "the reactants' complex", "enthalpy_over_the_free_reactants_at_298_K_kJ_mol": {"ωB97M-V": -111.8, "PW6B95-D3(BJ)": -105.2, "PBE0-D3(BJ)": -114.8, "r²SCAN-D4": -105.7, "range": "9.6 kJ/mol, 9% of their mean size", "signs": "agree"}, "entropy_at_298_K_J_mol_K": -174.0, "parting": ["B–Cl 1.85 Å, order 1.15", "H–N 1.02 Å, order 0.92"], "forming": ["B–N 1.63 Å, order 0.82", "H–Cl 2.57 Å, order 0.00"], "charge_on_the_first_reactants_atoms_e": -0.41}]}], "rates": {"°C": [100, 200, 300, 400], "log10_rate_constant_cm3_per_molecule_and_s": {"ωB97M-V": [-15.4, -15.3, -15.2, -15.1], "PW6B95-D3(BJ)": [-16.0, -15.7, -15.6, -15.4], "PBE0-D3(BJ)": [-14.2, -14.3, -14.4, -14.4], "r²SCAN-D4": [-14.2, -14.3, -14.4, -14.4], "CCSD(T)": [-16.0, -15.7, -15.6, -15.4], "range": [1.8, 1.4, 1.2, 1.0]}, "ωB97M-V_log10_chance_per_collision": [-5.9, -5.8, -5.8, -5.7], "ωB97M-V_limited_at_300_°C_by": "a saddle", "ωB97M-V_tunnelling_factor_at_the_highest_saddle": [1.1, 1.1, 1.0, 1.0]}, "run_times": ["search over shapes, conformers and spins, with the learned potential OrbMol-v2, 4 runs (2 to 18 atoms): 10 to 64 s each on 4 vCPUs (AMD EPYC).", "ωB97X-D3(BJ) relaxations and vibrations, and single points in four functionals, in PySCF, 3 runs (2 to 16 atoms): 8 to 340 s each on 4 vCPUs (AMD EPYC).", "ωB97X-D3(BJ) relaxations and vibrations, and single points in four functionals, in PySCF (18 atoms): 1,061 s on 8 vCPUs (Intel Xeon).", "search for a reaction's path, with the learned potential OrbMol-v2, 2 runs (20 atoms): 584 to 1,093 s each on 16 vCPUs (AMD EPYC).", "ωB97X-D3(BJ) saddle search and vibrations, and single points in four functionals, in PySCF (20 atoms): 3,089 s on 8 vCPUs (AMD EPYC).", "ωB97X-D3(BJ) relaxation of a complex, its vibrations, and single points in four functionals, in PySCF (20 atoms): 1,553 s on 8 vCPUs (AMD EPYC).", "CCSD(T) in a triple-zeta basis, and MP2 in that and a quadruple-zeta one, in PySCF, 2 runs (18 to 20 atoms): 1,839 to 5,236 s each on 32 vCPUs (AMD EPYC).", "CCSD(T) in a triple-zeta basis, and MP2 in that and a quadruple-zeta one, in PySCF, 2 runs (2 to 4 atoms): 4 to 63 s each on 4 vCPUs (AMD EPYC).", "CCSD(T) in a triple-zeta basis, and MP2 in that and a quadruple-zeta one, in PySCF (16 atoms): 439 s on 16 vCPUs (AMD EPYC)."]}